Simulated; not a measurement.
{"series": "Wet etching by OH⁻, with 1 further water molecule: Si–OSiH₃, with OH or F on the centre", "what_changes": "the number of F groups on the centre", "about": "These values are gathered from the members' own records, and the series may have further members that aren't given here. A pair of members is compared in the methods that have both. The methods disagree on it if two put it in opposite orders, each by more than any stated margin, and it's otherwise too close to tell if one is within that margin. Signs are counted likewise. A percentage is null where the mean size is within the margin. Agreement between methods doesn't show that they're right.", "quantities": [{"quantity": "the free-energy barrier at 25 °C, in kJ/mol, as the largest rise from the separate reactants, their complex or an intermediate", "methods_and_checks": ["Each cluster is a free molecule, whose name gives the bond that breaks after a dash, or as atoms 1 and 2 of its SMILES, and one step's rate isn't a film's etch rate. The functionals' values are def2-TZVPD single points by PySCF 2.15.1, in SMD water unless another continuum is named, on B3LYP-D4's structures, which a learned potential proposed, and with B3LYP-D4's vibrations. Any CCSD(T) is Psi4 1.11's DLPNO, with MP2's correction to the basis limit and ωB97M-V's solvation. The separate reactants are the cluster alone, and the etchant with its waters, each at 1 mol/L but for water, which is pure. Every method's barrier is along the path whose top is the lowest found by ωB97M-V, though it may start from a minimum beside that path, and every method's highest free energy is on that same path, which needn't be the lowest by the other methods. These calculations missed their check against measurements. ωB97M-V's barriers are 13 kJ/mol (17%) off on average for molecules in water, and order 49 of 53 clearly different pairs rightly, but its differences are about as far off as the measured ones are large. Against films' etch rates it's 27 kJ/mol (30%) off for Si, Ge and their compounds, and 44 (54%) too low for metals' oxides. It orders only 24 of 35 clear pairs of films rightly, and wrongly makes nitride faster than silica in dilute HF, and Ge slower than Si in H₂O₂.", "The continuum alone hydrates a small ion too weakly, so with few waters the separate reactants lie too high, by tens of kJ/mol where there are none, and the levels above them are too low. The barrier can still be much higher, with so little water to carry a proton or hydrate the group that leaves.", "Water's own path also runs in such a bath, so a barrier above water's doesn't mean that this etchant slows the step."], "members": [{"member": "Si(OH)₃–OSiH₃", "note": "Associative.", "ωB97M-V": 48.5, "PBE0-D3(BJ)": 53.8, "r²SCAN-D4": 49.4, "LC-ωPBE-D3(BJ)": 51.8, "CCSD(T)": 51.8, "ωB97M-V in C-PCM": 41.7}, {"member": "Si(OH)₂F–OSiH₃", "note": "Associative.", "ωB97M-V": 48.2, "PBE0-D3(BJ)": 52.4, "r²SCAN-D4": 47.8, "LC-ωPBE-D3(BJ)": 50.0, "CCSD(T)": 52.6, "ωB97M-V in C-PCM": 43.6}, {"member": "Si(OH)F₂–OSiH₃", "note": "Associative.", "ωB97M-V": 64.6, "PBE0-D3(BJ)": 59.0, "r²SCAN-D4": 54.2, "LC-ωPBE-D3(BJ)": 68.5, "CCSD(T)": 68.5, "ωB97M-V in C-PCM": 58.4}, {"member": "SiF₃–OSiH₃", "note": "Associative.", "ωB97M-V": 86.1, "PBE0-D3(BJ)": 78.9, "r²SCAN-D4": 77.2, "LC-ωPBE-D3(BJ)": 89.8, "CCSD(T)": 84.3, "ωB97M-V in C-PCM": 84.7}], "agreement": {"margin": 4.0, "all methods": {"on_each_member's_sign": {"agree": 4, "disagree": 0}, "on_each_pair's_order": {"agree": 5, "disagree": 0, "too_close_to_tell": 1}}, "PBE0-D3(BJ) against ωB97M-V": {"on_each_member's_sign": {"agree": 4, "disagree": 0}, "on_each_pair's_order": {"agree": 5, "disagree": 0, "too_close_to_tell": 1}, "mean_difference": -0.825, "mean_absolute_difference_as_percent_of_the_mean_size": 9.0, "mean_absolute_difference_in_changes_between_members_as_percent_of_their_mean_size": 36.4}, "r²SCAN-D4 against ωB97M-V": {"on_each_member's_sign": {"agree": 4, "disagree": 0}, "on_each_pair's_order": {"agree": 5, "disagree": 0, "too_close_to_tell": 1}, "mean_difference": -4.7, "mean_absolute_difference_as_percent_of_the_mean_size": 8.3, "mean_absolute_difference_in_changes_between_members_as_percent_of_their_mean_size": 32.7}, "LC-ωPBE-D3(BJ) against ωB97M-V": {"on_each_member's_sign": {"agree": 4, "disagree": 0}, "on_each_pair's_order": {"agree": 5, "disagree": 0, "too_close_to_tell": 1}, "mean_difference": 3.18, "mean_absolute_difference_as_percent_of_the_mean_size": 5.1, "mean_absolute_difference_in_changes_between_members_as_percent_of_their_mean_size": 5.2}, "CCSD(T) against ωB97M-V": {"on_each_member's_sign": {"agree": 4, "disagree": 0}, "on_each_pair's_order": {"agree": 5, "disagree": 0, "too_close_to_tell": 1}, "mean_difference": 2.45, "mean_absolute_difference_as_percent_of_the_mean_size": 5.4, "mean_absolute_difference_in_changes_between_members_as_percent_of_their_mean_size": 14.8}, "ωB97M-V in C-PCM against ωB97M-V": {"on_each_member's_sign": {"agree": 4, "disagree": 0}, "on_each_pair's_order": {"agree": 5, "disagree": 0, "too_close_to_tell": 1}, "mean_difference": -4.75, "mean_absolute_difference_as_percent_of_the_mean_size": 7.7, "mean_absolute_difference_in_changes_between_members_as_percent_of_their_mean_size": 13.7}}}, {"quantity": "the path's highest free energy above the separate reactants at 25 °C, in kJ/mol", "methods_and_checks": ["Each cluster is a free molecule, whose name gives the bond that breaks after a dash, or as atoms 1 and 2 of its SMILES, and one step's rate isn't a film's etch rate. The functionals' values are def2-TZVPD single points by PySCF 2.15.1, in SMD water unless another continuum is named, on B3LYP-D4's structures, which a learned potential proposed, and with B3LYP-D4's vibrations. Any CCSD(T) is Psi4 1.11's DLPNO, with MP2's correction to the basis limit and ωB97M-V's solvation. The separate reactants are the cluster alone, and the etchant with its waters, each at 1 mol/L but for water, which is pure. Every method's barrier is along the path whose top is the lowest found by ωB97M-V, though it may start from a minimum beside that path, and every method's highest free energy is on that same path, which needn't be the lowest by the other methods. These calculations missed their check against measurements. ωB97M-V's barriers are 13 kJ/mol (17%) off on average for molecules in water, and order 49 of 53 clearly different pairs rightly, but its differences are about as far off as the measured ones are large. Against films' etch rates it's 27 kJ/mol (30%) off for Si, Ge and their compounds, and 44 (54%) too low for metals' oxides. It orders only 24 of 35 clear pairs of films rightly, and wrongly makes nitride faster than silica in dilute HF, and Ge slower than Si in H₂O₂.", "The continuum alone hydrates a small ion too weakly, so with few waters the separate reactants lie too high, by tens of kJ/mol where there are none, and the levels above them are too low. The barrier can still be much higher, with so little water to carry a proton or hydrate the group that leaves.", "Water's own path also runs in such a bath, so a barrier above water's doesn't mean that this etchant slows the step."], "members": [{"member": "Si(OH)₃–OSiH₃", "ωB97M-V": 17.6, "PBE0-D3(BJ)": 20.5, "r²SCAN-D4": 13.1, "LC-ωPBE-D3(BJ)": 24.7, "CCSD(T)": 21.1, "ωB97M-V in C-PCM": 0.2}, {"member": "Si(OH)₂F–OSiH₃", "ωB97M-V": 5.2, "PBE0-D3(BJ)": 6.9, "r²SCAN-D4": -0.4, "LC-ωPBE-D3(BJ)": 11.1, "CCSD(T)": 9.7, "ωB97M-V in C-PCM": -13.5}, {"member": "Si(OH)F₂–OSiH₃", "ωB97M-V": -3.7, "PBE0-D3(BJ)": -5.0, "r²SCAN-D4": -14.2, "LC-ωPBE-D3(BJ)": -1.6, "CCSD(T)": 4.2, "ωB97M-V in C-PCM": -19.0}, {"member": "SiF₃–OSiH₃", "ωB97M-V": 28.4, "PBE0-D3(BJ)": 30.8, "r²SCAN-D4": 26.5, "LC-ωPBE-D3(BJ)": 31.6, "CCSD(T)": 30.5, "ωB97M-V in C-PCM": 31.7}], "agreement": {"margin": 4.0, "all methods": {"on_each_member's_sign": {"agree": 1, "disagree": 2, "too_close_to_tell": 1}, "on_each_pair's_order": {"agree": 6, "disagree": 0}}, "PBE0-D3(BJ) against ωB97M-V": {"on_each_member's_sign": {"agree": 3, "disagree": 0, "too_close_to_tell": 1}, "on_each_pair's_order": {"agree": 6, "disagree": 0}, "mean_difference": 1.43, "mean_absolute_difference_as_percent_of_the_mean_size": 15.1, "mean_absolute_difference_in_changes_between_members_as_percent_of_their_mean_size": 12.2}, "r²SCAN-D4 against ωB97M-V": {"on_each_member's_sign": {"agree": 2, "disagree": 0, "too_close_to_tell": 2}, "on_each_pair's_order": {"agree": 6, "disagree": 0}, "mean_difference": -5.62, "mean_absolute_difference_as_percent_of_the_mean_size": 41.0, "mean_absolute_difference_in_changes_between_members_as_percent_of_their_mean_size": 24.7}, "LC-ωPBE-D3(BJ) against ωB97M-V": {"on_each_member's_sign": {"agree": 3, "disagree": 0, "too_close_to_tell": 1}, "on_each_pair's_order": {"agree": 6, "disagree": 0}, "mean_difference": 4.58, "mean_absolute_difference_as_percent_of_the_mean_size": 33.3, "mean_absolute_difference_in_changes_between_members_as_percent_of_their_mean_size": 16.3}, "CCSD(T) against ωB97M-V": {"on_each_member's_sign": {"agree": 3, "disagree": 0, "too_close_to_tell": 1}, "on_each_pair's_order": {"agree": 6, "disagree": 0}, "mean_difference": 4.5, "mean_absolute_difference_as_percent_of_the_mean_size": 32.8, "mean_absolute_difference_in_changes_between_members_as_percent_of_their_mean_size": 16.9}, "ωB97M-V in C-PCM against ωB97M-V": {"on_each_member's_sign": {"agree": 1, "disagree": 1, "too_close_to_tell": 2}, "on_each_pair's_order": {"agree": 6, "disagree": 0}, "mean_difference": -12.0, "mean_absolute_difference_as_percent_of_the_mean_size": 99.6, "mean_absolute_difference_in_changes_between_members_as_percent_of_their_mean_size": 62.6}}}]}